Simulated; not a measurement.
{"formula": "AcTl2O", "space_group": "P4/nmm", "property": "orbital make-up of the electronic states", "method": {"name": "r²SCAN+rVV10, with Löwdin's projections of the states", "program": "our DFT code", "known_error": "In our tests on 61 crystals, our DFT code and VASP agreed within 0.05 eV on a centre and 1 point on a share nine times in ten, but another choice of orbitals often changes a share by 10 to 60% of itself, and typically moves a centre by 0.1 eV, or by 0.3 for an early metal's d and 0.7 for a metal's p."}, "notes": ["Our DFT code projects the states on free atoms' orbitals, made orthogonal by Löwdin's method, and our own script averages over energy, so counts and shares are approximate.", "A shell's centre is the mean energy of the middle 80% of its filled states, over all its element's atoms, and its marks are the means around their 10% and 90% points. Its count includes its share of the bonds, so a formally empty shell has one too.", "What a shell has below the lowest energy that is counted, as in the 2s bands of N, O and F, is left out, so its count can be short.", "Energies are from the Fermi level, and states are counted down to −12 eV, or −17 for Tl 6s. A shell may have gaps between its marks, so its centre is a mean and needn't be a level. Weight in a distant band can pull a mark far out, and the centre too.", "Densities of states are of both spins, and are converged to about 5%, except beside narrow peaks and in dips. Those at the Fermi level are averaged over about 0.1 eV, so beside a steep edge they take in its tail.", "The rest of the states lies in shells that aren't named, such as most elements' outer s, or in no orbital, as between the atoms. Most metals' empty p shells aren't projected on, so their neighbours' counts and shares take in part of that weight.", "The d shell of Ac is wide enough to take in part of the neighbours' states, so its weight in the filled states and at the Fermi level can be too high.", "The f shell of Ac is empty in the free atom, so its count is mixed in from other states, and its weight in the filled states and at the Fermi level depends much on the projection.", "These states are calculated without spin–orbit coupling, which would split Tl 6p."], "values": {"filled_shells": {"Ac 6d": {"electrons_per_atom": 1.3, "centre_eV": -4.29, "lower_mark_eV": -6.1, "upper_mark_eV": -0.8}, "Ac 5f": {"electrons_per_atom": 0.4, "centre_eV": -3.94, "lower_mark_eV": -5.8, "upper_mark_eV": -0.8}, "Tl 6s": {"electrons_per_atom": 1.4, "centre_eV": -6.06, "lower_mark_eV": -8.8, "upper_mark_eV": -3.5}, "Tl 6p": {"electrons_per_atom": 1.6, "centre_eV": -2.5, "lower_mark_eV": -7.7, "upper_mark_eV": -0.4}, "O 2p": {"electrons_per_atom": 4.6, "centre_eV": -4.54, "lower_mark_eV": -5.2, "upper_mark_eV": -3.8}}, "states_at_the_fermi_level_per_eV_per_atom": 0.29, "mean_states_per_eV_per_atom_in_ranges_from_the_fermi_level": {"−1.5 to 0 eV": 0.4, "−0.3 to 0 eV": 0.3, "0 to 0.3 eV": 0.27, "0 to 1.5 eV": 0.31}, "shares_at_the_fermi_level_percent": {"Tl 6p": 66, "Ac 6d": 15, "Tl 6s": 8, "Ac 5f": 4, "O 2p": 2, "the rest": 4}, "states_at_the_fermi_level_per_eV_per_atom_of_its_element": {"Ac 6d": 0.17, "Ac 5f": 0.044, "Tl 6s": 0.049, "Tl 6p": 0.39, "O 2p": 0.027}}, "structure": {"origin_choice": 2, "cell": {"a": 4.219, "c": 11.628}, "sites": [["Ac", "2c", 0.25, 0.25, 0.109], ["Tl", "2c", 0.25, 0.25, 0.4275], ["Tl", "2c", 0.25, 0.25, 0.6954], ["O", "2a", 0.75, 0.25, 0]], "relaxed_in": "r²SCAN+rVV10", "starting_structure": "a guess, made by putting other elements into another crystal's structure, and relaxing or resizing it with learned potentials"}, "ground_state": {"method": "r²SCAN+rVV10", "program": "our DFT code", "energy_above_hull_meV_per_atom": 0, "magnetic_order": "none"}, "notes_on_the_results": {"notes": ["Within 1.5 eV of the Fermi level the density of states, per eV and atom and averaged over about 0.1 eV, is highest (0.63) at −1.00 eV. It stays above half of that from −1.63 to −0.58 eV, which reaches beyond those 1.5 eV. Within 1.5 eV of the Fermi level it is lowest (0.26) at +0.85 eV."]}, "run_times": {"this_property": ["Our DFT code, r²SCAN+rVV10 single point with density of states (8 atoms, 243 k-points, 1,536-point k-mesh for the density of states): 51 s on 16 vCPUs (Intel Xeon)."]}}